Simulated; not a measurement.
{"property": "nucleation of a metal on a surface: a small cluster, flat against heaped", "metal": "Mn", "atoms": 4, "substrate": "monolayer WSe₂", "series": ["Mn clusters on monolayer WSe₂, by the number of atoms", "Clusters of 4 atoms on monolayer WSe₂, by the metal", "Clusters of 4 Mn atoms, by the substrate"], "slab": "It's one free-standing layer. Its cell has 48 atoms.", "method": "Plane-wave PAW DFT in our DFT code, with a dipole correction, a 2×2 k-mesh and 0.03 eV of Gaussian smearing, from which the energies are extrapolated to none. r²SCAN+rVV10 (cutoff 510 eV) chose the structures. PBEsol (420 eV) and rev-vdW-DF2 (420 eV) relaxed those again wherever they give a value, with no wider search. Each of these has its own lattice constant. HSE06+D3(BJ) (420 eV) gives single points on r²SCAN+rVV10's structures. r²SCAN+rVV10 in VASP (600 eV) gives single points on r²SCAN+rVV10's structures, for which two starts of the spins were tried. In our DFT code each final energy had a search for lower electronic states with collinear spins, which doesn't try every magnetic order. There is no spin–orbit, zero-point or thermal term, and no vibrations were calculated. The free atom is in each method's lowest state, which needn't be the real atom's.", "search": "The learned potentials PET-MAD-S v1.6.0 and PET-OMat-S v1.0.0 (with D3) and a third one relaxed 450 random, grown and altered starts, and any that split or came within 4.3 Å of its periodic image was dropped. r²SCAN+rVV10 at 450 eV on a 1×1 k-mesh shifted off Γ began to relax 17 of their low structures, and went on with 8, of which 3 had the full settings. A potential also chose some of the relaxations' steps, but every structure here ends on DFT's own forces (at most 0.06 eV/Å, or 0.08 in the other relaxed methods).", "definitions": "A cluster is heaped if an atom sits on top of others, or stands over 1.2 Å above one and clearly further from the slab, so an upright one counts. Any other is called flat, and can be tilted, puckered or even three-dimensional. Either may be a saddle. One under which a bond of the slab has parted counts apart, as reacted. Reactions, alloying and defects weren't searched for. But for their difference, the energies are of the lower of flat and heaped, and a positive binding is a gain.", "known_errors": "This method missed our own marks against measurements. In r²SCAN+rVV10, dimers' binding on metals had a median error of 47% (0.09 eV; always guessing the measured median gives 34%), too strong in 6 of 14, with the right sign in 10 of 11 changes over 0.1 eV. Lone atoms' binding, nearly all on metals, had a median error of 26% (0.53 eV; always guessing the measured median gives 15%), too strong in 21 of 26, with the right sign in 48 of 62 changes over 0.1 eV. Whether the flat cluster of six is the lower gave the observed wetting in 50 of 59 pairs, and wrongly said 'wets' in 9 and 'does not wet' in 0, while guessing that metals alone are wetted gets 50. No nitride, silica or passivated face was among these. A search of twice the effort from another seed, on 25 random pairs of this sort, ended over 0.1 eV lower for 8 of 129 structures and as much higher for 1 (by at most 1.2 eV, or 11% of that one's binding against free atoms). It found 6 forms that the first hadn't, and missed 3. With a denser mesh (and a metal one layer thicker) or a wider sheet, the binding per atom of 12 clusters of four against free atoms moved by at most 0.09 eV (2%). Heaped less flat moved by at most 0.11 eV (10% of its mean size), but for one case whose new search missed the lowest heap, by 2.0 eV.", "energies_eV": {"heaped less flat, for the whole cluster (positive if flat is lower)": {"r²SCAN+rVV10": -0.24, "PBEsol": -0.49, "rev-vdW-DF2": -0.44, "HSE06+D3(BJ)": -0.13}, "binding per atom, against lone adatoms": {"r²SCAN+rVV10": 0.9, "HSE06+D3(BJ)": 0.73}, "binding of the last atom, against a lone adatom": {"r²SCAN+rVV10": 1.29}, "binding per atom, against free atoms": {"r²SCAN+rVV10": 1.42, "PBEsol": 1.93, "rev-vdW-DF2": 1.51, "HSE06+D3(BJ)": 1.17}, "binding against two clusters, of 2 and 2 atoms": {"r²SCAN+rVV10": 1.84, "PBEsol": 2.65, "rev-vdW-DF2": 2.29, "HSE06+D3(BJ)": 1.69}}, "agreement_on_the_sign": {"heaped less flat, for the whole cluster (positive if flat is lower)": "all 4 methods agree", "binding per atom, against lone adatoms": "all 4 methods agree"}, "changes_of_form": ["In r²SCAN+rVV10 in VASP the flat cluster gave no value.", "In r²SCAN+rVV10 in VASP the heaped cluster gave no value."], "structures_in_r²SCAN+rVV10": {"surface_cell_ang": [[13.2, 0.0], [6.6, 11.43]], "flat": {"shape": "planar", "raised_atoms": 0, "distances_between_neighbours_ang": [2.63, 2.66, 2.68, 2.73, 2.75], "each_atom's_nearest_in_the_slab_ang": ["Se 2.72", "Se 2.71, Se 2.73", "Se 2.74, Se 2.76", "Se 2.56, Se 2.68, Se 2.73"], "heights_over_the_clean_slab's_highest_atom_but_H_ang": [2.42, 2.12, 2.26, 1.8], "largest_move_of_a_slab_atom_but_H_ang": 0.24, "bader_charge_e": 1.51, "atoms'_Hirshfeld_moments_muB": [4.5, 4.6, -4.5, -4.5], "moment_of_the_cell_muB": 0.0, "highest_filled_and_lowest_empty_level_on_the_mesh_from_the_vacuum_eV": [-3.59, -3.28], "binding_within_the_cluster_lifted_off_and_frozen_eV": 3.38, "binding_of_that_frozen_cluster_to_the_slab_eV": 2.07, "distance_to_its_periodic_image_ang": 9.4, "atoms_from_its_middle_ang": ["Mn -1.26 0.07 0.27", "Mn -0.12 -2.34 -0.03", "Mn 1.36 -0.05 0.11", "Mn 0.02 2.31 -0.35"], "nearest_slab_atoms_ang": ["Se 1.60 3.23 -2.15", "Se -1.78 3.22 -2.12", "Se -1.79 -2.54 -2.15", "Se -0.11 0.29 -2.18", "Se 1.54 -2.49 -2.20", "Se 3.19 0.33 -1.92", "Se -3.40 0.33 -2.11"]}, "heaped": {"shape": "three-dimensional", "raised_atoms": 1, "distances_between_neighbours_ang": [2.65, 2.65, 2.65, 2.89, 2.89, 2.89], "each_atom's_nearest_in_the_slab_ang": ["Se 4.07", "Se 2.62, Se 2.86, Se 2.86", "Se 2.62, Se 2.86, Se 2.86", "Se 2.62, Se 2.86, Se 2.86"], "heights_over_the_clean_slab's_highest_atom_but_H_ang": [4.09, 2.03, 2.03, 2.03], "largest_move_of_a_slab_atom_but_H_ang": 0.08, "bader_charge_e": 1.22, "atoms'_Hirshfeld_moments_muB": [-4.8, 4.5, 4.5, 4.5], "moment_of_the_cell_muB": 10.0, "highest_filled_and_lowest_empty_level_on_the_mesh_from_the_vacuum_eV": [-3.6, -3.47], "binding_within_the_cluster_lifted_off_and_frozen_eV": 4.16, "binding_of_that_frozen_cluster_to_the_slab_eV": 1.53, "distance_to_its_periodic_image_ang": 10.3, "atoms_from_its_middle_ang": ["Mn 0.00 0.00 1.54", "Mn 1.45 -0.84 -0.51", "Mn -1.45 -0.84 -0.51", "Mn 0.00 1.67 -0.52"], "nearest_slab_atoms_ang": ["Se 0.00 0.00 -2.53", "Se -1.64 2.85 -2.54", "Se -3.29 -0.01 -2.54", "Se 1.64 2.85 -2.54", "Se -1.65 -2.85 -2.54", "Se 3.29 -0.01 -2.54", "Se 1.66 -2.85 -2.54"]}}, "states_in_HSE06+D3(BJ)": {"flat": {"moment_of_the_cell_muB": 0.0, "highest_filled_and_lowest_empty_level_on_the_mesh_from_the_vacuum_eV": [-3.47, -2.98]}, "heaped": {"moment_of_the_cell_muB": 10.0, "highest_filled_and_lowest_empty_level_on_the_mesh_from_the_vacuum_eV": [-3.63, -3.24]}, "clean slab": {"band_edges_from_the_vacuum_on_a_3x3_mesh_through_Gamma_eV": [-5.48, -3.44]}, "D3's_part_of_heaped_less_flat_which_can_jump_with_coordination_eV": 0.22}, "lone_adatom": {"binding_against_the_free_atom_eV": {"r²SCAN+rVV10": 0.53, "PBEsol": 0.8, "HSE06+D3(BJ)": 0.44}, "in_r²SCAN+rVV10": {"each_atom's_nearest_in_the_slab_ang": ["Se 2.68, Se 2.68, Se 2.72"], "heights_over_the_clean_slab's_highest_atom_but_H_ang": [1.9], "largest_move_of_a_slab_atom_but_H_ang": 0.06, "bader_charge_e": 0.56, "atoms'_Hirshfeld_moments_muB": [5.2], "moment_of_the_cell_muB": 5.0, "highest_filled_and_lowest_empty_level_on_the_mesh_from_the_vacuum_eV": [-3.72, -3.46]}}, "free_atom's_unpaired_electrons": {"r²SCAN+rVV10": 5.0, "PBEsol": 5.0, "rev-vdW-DF2": 5.0, "HSE06+D3(BJ)": 5.0, "r²SCAN+rVV10 in VASP": 5.0}, "clean_slab_in_r²SCAN+rVV10": {"band_edges_from_the_vacuum_on_a_3x3_mesh_through_Gamma_eV": [-5.35, -3.64]}, "other_runs": "Those of the lone adatom, the clean slab and the other references are in this pair's record of two atoms, and each smaller cluster's in its own.", "run_times": ["relaxations with a learned potential, and not DFT, 5 runs (52 atoms): 1 to 6 s each on one shared H100.", "search for a cluster's structures on the learned potential PET-MAD-S v1.6.0 (52 atoms): 325 s on 8 vCPUs (AMD EPYC).", "search for a cluster's structures on the learned potential PET-OMat-S v1.0.0 (52 atoms): 259 s on 8 vCPUs (AMD EPYC).", "r²SCAN+rVV10 points of a first look at a cluster, in our DFT code, 5 runs (52 atoms): 143 to 480 s each on 8 vCPUs (AMD EPYC, AMD EPYC 9755).", "r²SCAN+rVV10 points of a first look at a cluster (first steps chosen on PET-MAD-S v1.6.0, corrected to them), in our DFT code, 8 runs (52 atoms): 160 to 426 s each on 8 vCPUs (AMD EPYC, AMD EPYC 9755).", "r²SCAN+rVV10 points of a first look at a cluster (first steps chosen on PET-OMat-S v1.0.0, corrected to them), in our DFT code, 4 runs (52 atoms): 183 to 592 s each on 8 vCPUs (AMD EPYC, Intel Xeon).", "r²SCAN+rVV10 points that relax a cluster (first steps chosen on PET-OMat-S v1.0.0, corrected to them), in our DFT code, 2 runs (52 atoms): 256 to 711 s each on 8 vCPUs (AMD EPYC 9755, Intel Xeon).", "r²SCAN+rVV10 points that relax a cluster, in our DFT code, 4 runs (52 atoms): 125 to 520 s each on 8 vCPUs (AMD EPYC, Intel Xeon).", "r²SCAN+rVV10 points that relax a cluster (first steps chosen on PET-MAD-S v1.6.0, corrected to them), in our DFT code, 2 runs (52 atoms): 646 to 5,506 s each on 8 vCPUs (AMD EPYC, Intel Xeon).", "r²SCAN+rVV10 points that relax a cluster, with the search for lower states (first steps chosen on PET-MAD-S v1.6.0, corrected to them), in our DFT code (52 atoms): 852 s on 16 vCPUs (AMD EPYC).", "r²SCAN+rVV10 points that relax a cluster, with the search for lower states, in our DFT code (52 atoms): 951 s on 16 vCPUs (AMD EPYC).", "r²SCAN+rVV10 points that relax a cluster, with the search for lower states (first steps chosen on PET-OMat-S v1.0.0, corrected to them), in our DFT code (52 atoms): 1,474 s on 16 vCPUs (AMD EPYC).", "PBEsol points that relax a cluster, with the search for lower states (first steps chosen on PET-MAD-S v1.6.0, corrected to them), in our DFT code (52 atoms): 670 s on 16 vCPUs (Intel Xeon).", "rev-vdW-DF2 points that relax a cluster, with the search for lower states (first steps chosen on PET-MAD-S v1.6.0, corrected to them), in our DFT code (52 atoms): 801 s on 16 vCPUs (AMD EPYC).", "HSE06+D3(BJ) single point of a cluster on its slab, with the search for lower states, in our DFT code, 2 runs (52 atoms): 2,239 to 2,399 s each on 32 vCPUs (AMD EPYC 9755, Intel Xeon).", "r²SCAN+rVV10 single points of a cluster lifted off its slab, with the search for lower states, in our DFT code, 2 runs (4 atoms): 233 to 306 s each on 8 vCPUs (AMD EPYC 9755, Intel Xeon).", "PBEsol points that relax a cluster, with the search for lower states, in our DFT code (52 atoms): 504 s on 16 vCPUs (AMD EPYC 9755).", "rev-vdW-DF2 points that relax a cluster, with the search for lower states, in our DFT code (52 atoms): 943 s on 16 vCPUs (Intel Xeon)."]}